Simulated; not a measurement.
{"material": "Pm-3m CsPbCl₃(110) on Ia-3 Gd₂O₃(110)", "family": "junctions of semiconductors and insulators", "design": {"substrate": "Gd2O3", "film": "CsPbCl3", "fit": 1}, "method": "One abrupt interface between two stoichiometric slabs in vacuum, at 0 K, with the film strained to the substrate. Indices are on the axes of each space group's standard setting. Each crystal was relaxed beforehand in r²SCAN+rVV10 in VASP. The learned potential PET-MAD ranked its faces and endings, and with D3 chose the arrangement, and but for magnetic metals and some other magnets set the film's thinning and inner displacements and each slab's far face, which DFT holds as they are. r²SCAN+rVV10 in our DFT code (PAW, 480 eV, dipole correction) relaxed up to 6 Å on each side of the interface, and the same atoms of each slab alone, for up to three pairs of endings. The values are those of the pair with the highest work of separation less the cost of its two cuts, which is the potential's less what the bare slabs gain in DFT. Band edges are those of the unstrained bulk crystals in HSE06, plus any spin–orbit shift, lined up by the atoms' potentials in each slab's middle, and followed to the interface along any field there. The spin–orbit shifts of CsPbCl₃ are HSE06's own, on that build. They're how far the whole zone's edges move, against the mean potential, when the coupling is turned on. The spin–orbit shifts of Gd₂O₃ are from r²SCAN in VASP.", "check_against_measurements": {"summary": "The valence offsets were compared with published measurements on 103 pairs, whatever face was measured, and the conduction offsets on 40, many of them derived from measured gaps. They were 0.91 and 0.93 eV off (root mean square). Half of the valence offsets were within 0.38 eV, but 19 missed by over 1 eV, and the worst by 3.9 eV. Sorted afterwards, those with a face that is said to be made neutral by a partly filled plane, or with a warning of a field, did no better than predicting no change, and those with a gap of over 6 eV were about 1.2 eV off. The work and the dipole are unchecked. About a fifth of the library was added after this comparison: most of its magnets, ordered alloys and semimetals, every crystal of over 24 atoms, and those with Pr, Nd or a noble gas.", "properties": {"valence offset": {"bar": "missed, with a mean error in a change of 0.92 eV, against a bar of 0.35 and 1.76 for predicting no change", "least_change_taken_as_resolved": "0.95 eV"}, "conduction offset": {"bar": "missed, with a mean error in a change of 0.70 eV, against a bar of 0.35 and 1.42 for predicting no change", "least_change_taken_as_resolved": "0.95 eV"}}}, "known_limit": "Where our DFT code holds a lanthanide's 4f shell in the core, it uses pslibrary's PAW files with an added f projector. That projector was set by agreement with VASP, so a repeat in VASP isn't wholly independent.", "warnings": ["The 4f electrons of Gd are held in the core, as for a trivalent atom, by pslibrary's PAW files with an added f projector that was set by agreement with VASP.", "Only those faces of Gd₂O₃ that have small cells were tried, so it may have one of lower energy.", "Nothing tests how far the two crystals would react in time, or whether this interface could be grown. Other faces, endings or oxygen contents can give very different values."], "caution": "Some of these results are doubtful; see the notes after them.", "substrate": {"formula": "Gd2O3", "space_group": "Ia-3", "lattice_lengths_A": [10.717, 10.717, 10.717], "face": "(110)", "cells_in_the_ending": 1, "outer_planes_before_relaxing": "GdO₃, Gd₃O₂ at 0.4 Å, O at 0.6 Å, Gd₃O₃ at 2.1 Å", "on_the_relaxed_bare_face": "each element's outermost atom lies at a depth of 0.0 Å for O and 0.2 Å for Gd", "hse06_gap_eV": 5.39, "r2scan_rvv10_gap_without_spin_orbit_coupling_eV": 4.34, "spin_orbit_coupling_included": true, "bare_ionisation_energy_eV": 5.9, "bare_electron_affinity_eV": 0.5}, "film": {"formula": "CsPbCl3", "space_group": "Pm-3m", "lattice_lengths_A": [5.625, 5.625, 5.625], "face": "(110)", "cells_in_the_ending": 1, "outer_planes_before_relaxing": "Cl, CsPbCl at 2.0 Å (the cut goes through a plane of Cl₂, and leaves it partly filled, with Cl)", "on_the_relaxed_bare_face": "each element's outermost atom lies at a depth of 0.0 Å for Cl, 1.1 Å for Pb and 1.9 Å for Cs", "note": "The lattice lengths are the unstrained crystal's, and the bare levels the strained film's.", "hse06_gap_eV": 1.34, "r2scan_rvv10_gap_without_spin_orbit_coupling_eV": 2.31, "spin_orbit_coupling_included": true, "bare_ionisation_energy_eV": 5.42, "bare_electron_affinity_eV": 4.08}, "fit": "2 cells of CsPbCl₃(110) on 1 of Gd₂O₃(110), with [1-11] along [1-1-1], in 81.2 Å² and 150 atoms; the film is strained by −4.7% and −4.7% in the plane and +5.0% along its normal", "values": {"valence_offset_eV": 1.61, "conduction_offset_eV": -2.44, "work_of_separation_J_per_m2": 0.86, "shortest_distance_across_A": 2.19, "interface_dipole_eV": 1.13, "alignment": "straddling (type I), with the lower conduction edge in CsPbCl₃ and the higher valence edge in CsPbCl₃"}, "standard_errors": {"work_of_separation_J_per_m2": 0.01, "valence_offset_eV": 0.58, "conduction_offset_eV": 0.58, "interface_dipole_eV": 0.69, "shortest_distance_across_A": 0.03}, "definitions": {"valence_offset_eV": "The film's valence edge less the substrate's.", "conduction_offset_eV": "The film's conduction edge less the substrate's.", "work_of_separation_J_per_m2": "The energy to part the interface into two relaxed slabs, with the film still strained.", "shortest_distance_across_A": "The shortest distance between an atom of the substrate and one of the film.", "interface_dipole_eV": "How far joining raises the film's levels against the substrate's, from where a common vacuum level puts them.", "standard_errors": "Rough allowances for tied endings, a field in a slab, charge in r²SCAN's bands or a semimetal's gap on the k-mesh. They aren't statistical, and leave out the method's own error."}, "search": ["the learned potential PET-MAD, with D3's dispersion, relaxed 32 placings of 2 pairs of endings, and has a work of separation of 0.87 J/m² for this one", "Gd₂O₃ ends, before relaxing and in one cell of its face, in GdO₃, Gd₃O₂ at 0.4 Å, O at 0.6 Å, Gd₃O₃ at 2.1 Å", "CsPbCl₃ ends, before relaxing and in one cell of its face, in Cl, CsPbCl at 2.0 Å (the cut goes through a plane of Cl₂, and leaves it partly filled, with Cl)", "the potential has no spin, and was given Y in place of Gd"], "other_endings": ["in the same DFT with Gd₂O₃ ending in Gd₃O₃, GdO₃ at 0.4 Å, GdO₃ at 1.9 Å, Gd₃O₂ at 2.2 Å, which ranks 0.03 J/m² behind: valence offset +2.77 eV, conduction offset −1.28 eV, dipole +2.50 eV and work of separation 0.83 J/m², with a bare ionisation energy of 5.69 eV for Gd₂O₃ and Pb–O nearest across (its joined cell's furthest atom, of Pb, moved 1.94 Å; less sure, for a rearranged joined cell)", "another pair of endings ties with the first, in this ranking or in the potential's alone, so its values could have come first"], "bonding": "shortest distance across 2.19 Å (Pb–O, the film's atom first); contacts within 1.17 times their covalent radii and 0.7 Å of both atoms' shortest: Pb–O 2.5 per nm² at 2.19–2.25 Å, Cl–Gd 6.2 per nm² at 2.84–3.05 Å, Cs–Gd 1.2 per nm² at 4.29 Å", "structure": {"cell_A": [[9.281, 0.0, 0.0], [-3.094, 8.75, 0.0], [0.0, 0.0, 51.84]], "symbols": "Gd O O O Gd Gd O O O Gd O Gd O O Gd Gd O O Gd O Gd O O O Gd Gd O O O Gd O Gd O O Gd Gd O O Gd O Gd O O O Gd Gd O O O Gd O Gd O O Gd Gd O O Gd O Gd O O O Gd Gd O O O Gd O Gd O O Gd Gd O O Gd O Gd O O O Gd Gd O O O Gd O Gd O O Gd Gd O O Gd O Cl Cs Pb Cl Cl Cl Cs Pb Cl Cl Cl Cs Pb Cl Cl Cl Cs Pb Cl Cl Cl Cs Pb Cl Cl Cl Cs Pb Cl Cl Cl Cs Pb Cl Cl Cl Cs Pb Cl Cl Cl Cs Pb Cl Cl Cl Cs Pb Cl Cl", "substrate_atoms": 100, "positions_from_the_learned_potential_A": [[1.77, 5.19, 6.81], [5.5, 8.12, 6.78], [5.23, 0.87, 6.74], [3.97, 5.2, 6.86], [4.45, 2.97, 7.01], [-1.78, 7.34, 7.01], [6.57, 3.3, 7.15], [2.1, 3.13, 7.09], [-0.42, 5.6, 6.97], [7.39, 1.2, 7.17], [-0.76, 8.65, 8.34], [4.45, 6.7, 8.36], [2.08, 6.52, 8.48], [-0.49, 2.3, 8.63], [-1.51, 4.33, 8.6], [1.52, 8.74, 8.66], [6.69, 6.4, 8.77], [4.06, 2.18, 9.01], [1.71, 2.02, 8.94], [6.86, 0.11, 9.01], [-1.33, 7.49, 10.37], [6.68, 3.29, 10.41], [4.11, 5.67, 10.38], [-0.48, 5.33, 10.5], [1.74, 5.74, 10.58], [7.92, 1.39, 10.57], [2.07, 3.52, 10.64], [0.83, 7.92, 10.73], [0.86, 0.79, 10.74], [4.46, 3.44, 10.8], [3.95, 8.74, 12.09], [7.54, 4.51, 12.17], [-2.35, 6.8, 12.19], [3.83, 1.87, 12.32], [4.64, 6.56, 12.41], [1.55, 2.19, 12.41], [-0.74, 2.5, 12.51], [2.35, 6.32, 12.64], [1.74, 8.61, 12.65], [5.33, 4.38, 12.73], [7.93, 0.96, 14.07], [2.24, 3.55, 14.14], [-0.86, 5.19, 14.15], [1.01, 0.88, 14.23], [-1.74, 7.38, 14.31], [4.45, 3.01, 14.31], [0.49, 7.81, 14.38], [5.18, 7.49, 14.46], [5.7, 1.11, 14.47], [1.35, 5.61, 14.54], [5.45, 4.3, 15.88], [1.35, 2.32, 15.96], [8.27, 2.14, 15.98], [2.6, 6.7, 16.11], [4.64, 0.0, 16.2], [-1.55, 4.38, 16.2], [3.58, 2.05, 16.29], [-2.08, 6.61, 16.43], [4.83, 6.43, 16.44], [0.74, 4.45, 16.52], [4.83, 3.14, 17.86], [0.49, 7.64, 17.93], [1.01, 1.26, 17.94], [5.7, 0.94, 18.02], [7.93, 1.37, 18.09], [1.74, 5.74, 18.09], [5.18, 7.87, 18.17], [7.04, 3.56, 18.25], [3.95, 5.2, 18.26], [-1.74, 7.79, 18.33], [0.85, 4.38, 19.62], [4.41, 0.13, 19.69], [3.81, 2.41, 19.7], [6.92, 6.24, 19.89], [1.56, 2.19, 19.94], [4.64, 6.56, 19.94], [2.36, 6.89, 20.0], [8.56, 1.96, 20.18], [-1.32, 4.26, 20.15], [-0.89, 8.75, 20.27], [1.76, 5.38, 21.59], [5.28, 7.93, 21.71], [5.36, 0.86, 21.6], [4.09, 5.26, 21.72], [4.47, 3.07, 21.8], [-1.77, 7.36, 21.92], [6.75, 3.41, 21.91], [2.08, 3.14, 21.93], [-0.48, 5.46, 21.99], [7.55, 1.24, 22.03], [2.36, 0.01, 23.28], [4.4, 6.74, 23.41], [2.17, 6.76, 23.21], [-0.45, 2.17, 23.65], [-1.52, 4.4, 23.57], [4.61, 0.07, 23.48], [6.53, 6.13, 23.61], [4.04, 2.24, 23.76], [1.88, 2.04, 23.78], [6.85, 0.15, 24.03], [7.47, 1.87, 45.1], [4.97, 0.36, 43.21], [0.16, 0.48, 43.94], [1.87, 2.55, 43.27], [-1.17, 7.99, 41.7], [8.3, 1.29, 41.61], [1.95, 2.51, 39.63], [0.4, 6.88, 39.63], [5.04, 0.32, 39.63], [8.14, 1.41, 37.54], [-1.14, 7.97, 37.54], [5.04, 0.32, 35.46], [0.4, 0.32, 35.46], [1.95, 2.51, 35.46], [-1.14, 7.97, 33.37], [8.14, 1.41, 33.37], [1.95, 2.51, 31.28], [0.4, 6.88, 31.28], [5.04, 0.32, 31.28], [8.04, 1.35, 29.22], [-1.29, 8.21, 29.58], [5.09, 0.25, 27.87], [8.14, 1.11, 25.51], [2.19, 1.48, 26.52], [6.33, 3.19, 25.75], [1.29, 6.24, 45.1], [-1.21, 4.73, 43.21], [3.25, 4.86, 43.94], [4.96, 6.93, 43.27], [5.02, 3.61, 41.7], [2.11, 5.66, 41.61], [5.04, 6.88, 39.63], [6.59, 2.51, 39.63], [-1.14, 4.69, 39.63], [1.95, 5.79, 37.54], [5.04, 3.6, 37.54], [-1.14, 4.69, 35.46], [3.5, 4.69, 35.46], [5.04, 6.88, 35.46], [5.04, 3.6, 33.37], [1.95, 5.79, 33.37], [5.04, 6.88, 31.28], [6.59, 2.51, 31.28], [-1.14, 4.69, 31.28], [1.77, 5.54, 28.82], [4.78, 3.68, 29.21], [-1.59, 5.42, 27.77], [3.24, 4.19, 26.88], [4.46, 6.65, 26.3], [0.81, 4.58, 25.24]], "relaxed_positions_A": [[1.77, 5.19, 6.81], [5.5, 8.12, 6.78], [5.23, 0.87, 6.74], [3.97, 5.2, 6.86], [4.45, 2.97, 7.01], [-1.78, 7.34, 7.01], [6.57, 3.3, 7.15], [2.1, 3.13, 7.09], [-0.42, 5.6, 6.97], [7.39, 1.2, 7.17], [-0.76, 8.65, 8.34], [4.45, 6.7, 8.36], [2.08, 6.52, 8.48], [-0.49, 2.3, 8.63], [-1.51, 4.33, 8.6], [1.52, 8.74, 8.66], [6.69, 6.4, 8.77], [4.06, 2.18, 9.01], [1.71, 2.02, 8.94], [6.86, 0.11, 9.01], [-1.33, 7.49, 10.37], [6.68, 3.29, 10.41], [4.11, 5.67, 10.38], [-0.48, 5.33, 10.5], [1.74, 5.74, 10.58], [7.92, 1.39, 10.57], [2.07, 3.52, 10.64], [0.83, 7.92, 10.73], [0.86, 0.79, 10.74], [4.46, 3.44, 10.8], [3.95, 8.74, 12.09], [7.54, 4.51, 12.17], [-2.35, 6.8, 12.19], [3.83, 1.87, 12.32], [4.64, 6.56, 12.41], [1.55, 2.19, 12.41], [-0.74, 2.5, 12.51], [2.35, 6.32, 12.64], [1.74, 8.61, 12.65], [5.33, 4.38, 12.73], [7.93, 0.96, 14.07], [2.24, 3.55, 14.14], [-0.86, 5.19, 14.15], [1.01, 0.88, 14.23], [-1.74, 7.38, 14.31], [4.45, 3.01, 14.31], [0.49, 7.81, 14.38], [5.18, 7.49, 14.46], [5.7, 1.11, 14.47], [1.35, 5.61, 14.54], [5.45, 4.3, 15.88], [1.35, 2.32, 15.96], [8.27, 2.14, 15.98], [2.6, 6.7, 16.11], [4.64, 0.0, 16.2], [-1.55, 4.38, 16.2], [3.58, 2.05, 16.29], [-2.08, 6.61, 16.43], [4.83, 6.43, 16.44], [0.74, 4.45, 16.52], [4.83, 3.14, 17.86], [0.49, 7.64, 17.93], [1.01, 1.26, 17.94], [5.7, 0.94, 18.02], [7.93, 1.37, 18.09], [1.74, 5.74, 18.09], [5.18, 7.87, 18.17], [7.04, 3.56, 18.25], [3.95, 5.2, 18.26], [-1.74, 7.79, 18.33], [0.84, 4.37, 19.66], [4.42, 0.14, 19.74], [3.83, 2.43, 19.76], [6.92, 6.26, 19.92], [1.55, 2.18, 19.99], [4.64, 6.57, 19.99], [2.36, 6.9, 20.05], [8.54, 1.94, 20.22], [-1.34, 4.25, 20.21], [-0.88, 8.74, 20.31], [1.75, 5.39, 21.65], [5.28, 7.92, 21.8], [5.34, 0.84, 21.72], [4.09, 5.27, 21.8], [4.46, 3.07, 21.88], [-1.77, 7.37, 21.99], [6.75, 3.42, 22.0], [2.07, 3.14, 22.01], [-0.49, 5.46, 22.06], [7.54, 1.23, 22.12], [2.34, 0.06, 23.36], [4.4, 6.74, 23.53], [2.15, 6.75, 23.32], [-0.47, 2.18, 23.76], [-1.5, 4.4, 23.69], [4.6, 0.08, 23.63], [6.56, 6.16, 23.73], [4.04, 2.31, 23.9], [1.86, 2.09, 23.93], [6.86, 0.15, 24.16], [7.52, 1.78, 45.11], [5.02, 0.28, 43.23], [0.2, 0.4, 43.96], [1.91, 2.47, 43.28], [-1.12, 7.9, 41.72], [8.34, 1.21, 41.63], [2.0, 2.42, 39.65], [0.45, 6.8, 39.65], [5.09, 0.24, 39.65], [8.18, 1.33, 37.56], [-1.1, 7.89, 37.56], [5.09, 0.24, 35.47], [0.45, 0.24, 35.47], [2.0, 2.42, 35.47], [-1.1, 7.89, 33.39], [8.18, 1.33, 33.39], [2.0, 2.42, 31.3], [0.45, 6.8, 31.3], [5.09, 0.24, 31.3], [8.06, 1.27, 29.23], [-1.24, 8.16, 29.62], [5.09, 0.11, 27.89], [8.16, 1.1, 25.64], [2.19, 1.46, 26.68], [6.31, 3.16, 25.88], [1.33, 6.16, 45.11], [-1.17, 4.65, 43.23], [3.3, 4.78, 43.96], [5.01, 6.85, 43.28], [5.06, 3.53, 41.72], [2.16, 5.58, 41.63], [5.09, 6.8, 39.65], [6.64, 2.42, 39.65], [-1.1, 4.61, 39.65], [2.0, 5.71, 37.56], [5.09, 3.52, 37.56], [-1.1, 4.61, 35.47], [3.54, 4.61, 35.47], [5.09, 6.8, 35.47], [5.09, 3.52, 33.39], [2.0, 5.71, 33.39], [5.09, 6.8, 31.3], [6.64, 2.42, 31.3], [-1.1, 4.61, 31.3], [1.82, 5.45, 28.89], [4.81, 3.62, 29.28], [-1.55, 5.38, 27.84], [3.34, 4.12, 26.95], [4.5, 6.64, 26.46], [0.83, 4.58, 25.36]], "largest_force_eV_per_A": 0.017}, "notes_on_the_results": {"warnings": ["In the slab of CsPbCl₃, the elements' potentials have shifted from the bulk's by amounts that differ by 0.30 eV, and their mean places its edges.", "CsPbCl₃'s bare levels, and so the dipole, are those of its partly filled plane, and may be far from a real surface's. So may the line-up, where the crystals hardly bond.", "The joined cell has rearranged, moving an atom of Cl in CsPbCl₃ by 2.8 Å, and another search could end elsewhere.", "The crystals have begun to react or mix, and the values include that. These atoms have lost at least half of their shortest bonds to their own crystal, and are bonded to the other: 1 Pb of CsPbCl₃ (from Cl to O) and 1 Cl of CsPbCl₃ (from Pb to Gd).", "The comparison with measurements had no search of the whole zone, and took every spin–orbit shift from r²SCAN, so it doesn't test how the edges of CsPbCl₃ are found here."]}, "run_times": ["structure search with the learned potential PET-MAD and D3 (150 atoms): 370 s on 16 vCPUs (Intel Xeon).", "r²SCAN+rVV10 potentials and edges of a bulk crystal in our DFT code (40 atoms): 15 s on 16 vCPUs (AMD EPYC).", "HSE06 band edges of a bulk crystal in our DFT code (40 atoms): 206 s on 60 vCPUs (AMD EPYC).", "r²SCAN+rVV10 potentials and edges of a bulk crystal in our DFT code (5 atoms): 5 s on 16 vCPUs (AMD EPYC).", "HSE06 band edges of a bulk crystal in our DFT code (5 atoms): 9 s on 16 vCPUs (AMD EPYC).", "r²SCAN+rVV10 relaxation of a slab in our DFT code, 4 runs (100 to 150 atoms): 243 to 3,450 s each on 16 vCPUs (Intel Xeon).", "r²SCAN+rVV10 single point of a slab in our DFT code, 4 runs (100 to 150 atoms): 363 to 6,147 s each on 16 vCPUs (Intel Xeon).", "r²SCAN+rVV10 relaxation of a slab in our DFT code (50 atoms): 30 s on 16 vCPUs (Intel Xeon).", "r²SCAN+rVV10 single point of a slab in our DFT code (50 atoms): 55 s on 16 vCPUs (Intel Xeon).", "HSE06 band edges of Gd₂O₃, at listed points and over the zone, in our DFT code (40 atoms): 57 s on 16 vCPUs (Intel Xeon).", "HSE06 band edges of CsPbCl₃, at listed points and over the zone, in our DFT code (5 atoms): 10 s on 16 vCPUs (AMD EPYC).", "HSE06 band edges of CsPbCl₃ over the zone, without and with spin–orbit coupling, each started from r²SCAN, in our DFT code (5 atoms): 109 s on 16 vCPUs (Intel Xeon)."]}